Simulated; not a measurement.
{"formula": "TlBaIO6", "space_group": "P-31c", "property": "orbital make-up of the electronic states", "method": {"name": "r²SCAN, with Löwdin's projections of the states", "program": "our DFT code", "known_error": "In our tests on 61 crystals, our DFT code and VASP agreed within 0.05 eV on a centre and 1 point on a share nine times in ten, but another choice of orbitals often changes a share by 10 to 60% of itself, and typically moves a centre by 0.1 eV, or by 0.3 for an early metal's d and 0.7 for a metal's p."}, "notes": ["Our DFT code projects the states on free atoms' orbitals, made orthogonal by Löwdin's method, and our own script averages over energy, so counts and shares are approximate.", "A shell's centre is the mean energy of the middle 80% of its filled states, over all its element's atoms, and its marks are the means around their 10% and 90% points. Its count includes its share of the bonds, so a formally empty shell has one too.", "What a shell has below the lowest energy that is counted, as in the 2s bands of N, O and F, is left out, so its count can be short.", "Energies are from the valence-band top, and states are counted down to −12 eV, or −17 for Tl 6s and Ba 5p. A shell may have gaps between its marks, so its centre is a mean and needn't be a level. Weight in a distant band can pull a mark far out, and the centre too.", "The shares of the highest filled and the lowest empty state are means over any states that are degenerate with them. Those within 0.3 eV can differ, since a flatter band nearby can outweigh that state.", "The empty d shell of Ba is projected on for the shares, and not for the counts.", "The d shell of Ba is wide enough to take in part of the neighbours' states, so its weight in the filled states can be too high.", "These states are calculated without spin–orbit coupling, which would split Ba 5p, I 5p and Tl 6p.", "The remaining notes are on the crystal's structure and ground state.", "The gap in r²SCAN is typically 20 to 30% too narrow, by our tests."], "caution": "Some of these results are doubtful; see the notes after them.", "structure": {"cell": {"a": 5.583, "c": 11.167}, "sites": [["Tl", "2c", "1/3", "2/3", 0.25], ["Ba", "2b", 0, 0, 0], ["I", "2d", "2/3", "1/3", 0.25], ["O", "12i", 0.049, 0.4005, 0.6513]], "relaxed_in": "r²SCAN", "starting_structure": "a guess, made by putting other elements into another crystal's structure, and relaxing or resizing it with learned potentials"}, "values": {"filled_shells": {"Tl 6s": {"electrons_per_atom": 0.8, "centre_eV": -5.35, "lower_mark_eV": -7.4, "upper_mark_eV": -4.4}, "Tl 6p": {"electrons_per_atom": 0.7, "centre_eV": -3.18, "lower_mark_eV": -7.3, "upper_mark_eV": -1.4}, "Ba 5p": {"electrons_per_atom": 5.9, "centre_eV": -10.21, "lower_mark_eV": -10.7, "upper_mark_eV": -8.8}, "I 5p": {"electrons_per_atom": 1.5, "centre_eV": -5.62, "lower_mark_eV": -6.8, "upper_mark_eV": -5.1}, "O 2p": {"electrons_per_atom": 5.0, "centre_eV": -2.15, "lower_mark_eV": -6.1, "upper_mark_eV": -0.3}}, "shares_within_0.3_eV_of_the_valence_band_top_percent": {"O 2p": 94, "Ba 5d": 1, "the rest": 4}, "shares_within_0.3_eV_of_the_conduction_band_bottom_percent": {"O 2p": 35, "Tl 6s": 23, "the rest": 42}, "shares_of_the_highest_filled_state_percent": {"O 2p": 95, "Ba 5d": 1, "the rest": 4}, "shares_of_the_lowest_empty_state_percent": {"O 2p": 31, "Tl 6s": 22, "the rest": 47}}, "ground_state": {"method": "r²SCAN", "program": "our DFT code", "energy_above_hull_meV_per_atom": 0, "magnetic_order": "none"}, "notes_on_the_results": {"notes": ["The highest energy at which Ba 5p holds most of the states is −10.21 eV, with no empty range between that and the next filled states.", "The rest of the states lies in shells that aren't named, such as most elements' outer s, or in no orbital, as between the atoms. At the conduction-band bottom it is so large that the named shells are a poor description. Most metals' empty p shells aren't projected on, so their neighbours' counts and shares take in part of that weight."]}, "run_times": {"this_property": ["Our DFT code, r²SCAN single point with density of states, 2 runs (18 atoms, 75 k-points, 720-point k-mesh for the density of states): 20 to 25 s each on 16 vCPUs (Intel Xeon).", "Of these, the runs added for the analysis of the shells (methods run: r²SCAN) used 6.7 vCPU-minutes.", "Of these, the runs added for the analysis of the band edges (methods run: r²SCAN) used 5.3 vCPU-minutes.", "A calculation may also rest on runs that weren't added for it."]}}